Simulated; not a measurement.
{"subject": "Diffusion of F along the Σ7 (21-30)[0001] symmetric tilt boundary of Ru (hcp)", "series": ["Solutes and the host's own atoms diffusing along the Σ7 (21-30)[0001] symmetric tilt boundary of Ru (hcp), in which the moving element changes", "Diffusion of F along grain boundaries of Ru (hcp), in which the boundary changes", "Diffusion of F along the Σ7 (21-30)[0001] symmetric tilt boundary of metals, in which the host changes"], "method": "Plane-wave PAW r²SCAN, at a cutoff of 570 eV, with no spin–orbit coupling, zero-point energy, tunnelling or entropy. The periodic cell has 108 sites and one defect, 8.3 Å from its images. Its size is fixed, as are the atoms at its second boundary, 12.2 Å away. The perfect crystal's cell has 96 sites, and meshes that are about as dense. A learned potential proposed the defect's forms and the hops between them, some of several atoms at once, within about 4.5 Å of the boundary. An optimiser of ours then relaxed on r²SCAN's forces the forms that might be lowest, and the forms and saddles of the lowest routes, aiming at 0.03 eV/Å, on 6 k-points and with a Gaussian smearing of 0.25 eV. Those runs had no spin. It passed by those of the host's hops that the potential, corrected by the case's DFT results, put about 0.3 eV or more under their route's top. For some lesser hop it found only a path that stays under the route's top, and no saddle. Hops in which atoms pass from site to site in a ring round the cell were left out. Each relaxed hop was traced from end to end, in steps that move no atom by more than about 1 Å, so a short one may have no points but its ends and its top. No frequencies were calculated. Each energy is a single point on 39 k-points, with a search for lower electronic states, extrapolated from a smearing of 0.15 eV. There the program solves a few k-points and interpolates to the rest, and the search's trials take a coarser mesh. The other methods are such single points on r²SCAN's deciding structures, on 39 k-points, scaled to their own volume of Ru: PBEsol (510 eV, lengths × 0.9954) and RPBE (510 eV, lengths × 1.0116). Lengths, charges and moments are r²SCAN's. A route is a chain of hops that carries F on without end, at least partly along the named direction, and its migration barrier is its highest point over that defect's lowest form. A guest and its vacancy or extra atom travel together, within about half the cell's width, so routes on which they part are left out. Each activation energy counts from the lowest state in its own cell, so where the boundary binds the mover it can have a higher one than the crystal and still carry more. An activation energy adds the cost of forming that defect from the lowest state of F in the same cell, with the host's atoms taken from or given to the perfect crystal.", "known_errors": "In random cases without a gap, a second search, twice as hard and on another potential, changed the easiest direction's value by 0.03 eV on average (2% of the mean value), and by over 0.1 eV in 4 of 32, and the other direction's by 0.02 eV on average (1% of the mean value), and by over 0.1 eV in 3 of 32. In tests, mostly of metals' grain boundaries, a new search in a cell of about twice the area changed the easiest direction's value by 0.15 eV on average (8% of the mean value), and by over 0.1 eV in 7 of 12, and the other direction's by 0.13 eV on average (6% of the mean value), and by over 0.1 eV in 3 of 11. One ordered boundary or interface at 0 K isn't a real one, which is more disordered and has many routes.", "lab_check": "This sort missed its lab check, of activation energies in metals. Differences between guests in one metal were off by 0.41 eV, or 148% of their measured size. Differences between metals' self-diffusion were off by 0.50 eV, or 54% of their measured size. Most guests' measurements are of the triple product, which includes segregation, and were compared with the route's top over the guest in the perfect crystal. The median of three of our higher-energy boundaries stood for a polycrystal. Each was taken in its easiest direction, though a real polycrystal needs the harder ones too.", "clean_boundary": {"method": "r²SCAN", "crystal": "hcp", "sigma": 7, "disorientation_deg": 21.79, "energy_J_m2": 1.841, "excess_volume_A": 0.29, "work_of_separation_J_m2": 5.22, "roomiest_hole_radius_A": 2.02, "roomiest_hole_radius_in_the_bulk_A": 1.89, "repeat_in_coincidence_cells": 1, "found_by": "A search of 1,330 trials on interatomic potentials, ranked by the learned PET-MAD, varied the grains' slide, the boundary's number of atoms and its repeat, at the crystal's composition. r²SCAN relaxed the lowest candidates, and this is the lowest of those that ended soundly, or the simplest that ties with it."}, "in_the_perfect_crystal": [{"defect": "F on a site", "searched": {"PET-MAD": {"starts": 5, "forms": 1}, "r²SCAN": {"forms": 1}}, "forms": [{"form": "A", "F": {"neighbours_A": {"Ru": [2.14, 2.15, 2.15]}, "next_atom_beyond_those_A": 2.85, "Voronoi_volume_A3": 13.5, "from_the_nearest_Ru_site_A": 0.73, "Bader_charge_e": -0.68}, "over_the_lowest_form_eV": {"r²SCAN": 0.0}}], "lowest_form_over_the_lowest_state_of_F_here_eV": {"r²SCAN": 0.0, "PBEsol": 0.0, "RPBE": 0.0}}, {"defect": "F in place of Ru, with one Ru vacancy", "not_calculated": "The learned potential put this defect's forms, and any routes that it found, over 1 eV above another's."}, {"defect": "F as an interstitial", "searched": {"PET-MAD": {"starts": 23, "forms": 2, "paths": 28}, "r²SCAN": {"forms": 2, "paths": 4, "further_tops_looked_at": 2}}, "forms": [{"form": "A", "F": {"neighbours_A": {"Ru": [1.93, 1.98, 1.98, 1.98]}, "next_atom_beyond_those_A": 2.79, "Voronoi_volume_A3": 10.5, "Bader_charge_e": -0.7}, "over_the_lowest_form_eV": {"r²SCAN": 0.0}}, {"form": "B", "F": {"neighbours_A": {"Ru": [1.99, 1.99, 1.99, 2.31, 2.32, 2.32]}, "next_atom_beyond_those_A": 3.18, "Voronoi_volume_A3": 9.8, "Bader_charge_e": -0.73}, "over_the_lowest_form_eV": {"r²SCAN": 0.23}}], "lowest_form_over_the_lowest_state_of_F_here_eV": {"r²SCAN": 1.39, "PBEsol": 1.48, "RPBE": 1.5}, "main_hops": [{"hop": 1, "between_forms": ["B", "B"], "atoms_that_move_A": [["F", 2.13]], "F_at_the_top": {"neighbours_A": {"Ru": [1.89, 1.89, 1.89]}, "next_atom_beyond_those_A": 2.69, "Voronoi_volume_A3": 10.0, "Bader_charge_e": -0.7}, "top_over_its_two_ends_eV": {"r²SCAN": [0.32, 0.32]}, "top_over_the_lowest_form_eV": {"r²SCAN": 0.55}}], "lowest_route_in_any_direction": {"hops_in_a_repeat": 2, "repeat_A": 4.26, "highest_hop": 1, "migration_barrier_eV": {"r²SCAN": 0.55, "PBEsol": 0.45, "RPBE": 0.44}}}], "at_the_boundary": [{"defect": "F on a site", "searched": {"PET-MAD": {"starts": 35, "forms": 20}, "r²SCAN": {"forms": 1}}, "forms": [{"form": "A", "F": {"height_A": 0.59, "neighbours_A": {"Ru": [2.07, 2.17, 2.46]}, "next_atom_beyond_those_A": 2.78, "Voronoi_volume_A3": 13.9, "from_the_nearest_Ru_site_A": 0.37, "Bader_charge_e": -0.72}, "over_the_lowest_form_eV": {"r²SCAN": 0.0}}], "lowest_form_over_the_lowest_state_of_F_here_eV": {"r²SCAN": 0.0, "PBEsol": 0.0, "RPBE": 0.0}}, {"defect": "F in place of Ru, with one Ru vacancy", "searched": {"PET-MAD": {"starts": 292, "forms": 257, "paths": 869}, "r²SCAN": {"forms": 18, "paths": 12, "further_tops_looked_at": 18}}, "forms": [{"form": "A", "F": {"height_A": 0.68, "neighbours_A": {"Ru": [2.04, 2.2, 2.32]}, "next_atom_beyond_those_A": 2.72, "Voronoi_volume_A3": 13.2, "from_the_nearest_Ru_site_A": 0.35, "Bader_charge_e": -0.72}, "emptiest_Ru_site_before_it_was_emptied": {"height_A": 0.61, "neighbours_A": {"Ru": [2.38, 2.41, 2.55, 2.62, 2.62, 2.65, 2.65, 2.69, 2.91, 3.07, 3.07]}, "next_atom_beyond_those_A": 3.51, "Voronoi_volume_A3": 14.0}, "nearest_atom_to_that_site_now_A": 2.09, "F_to_that_A": 4.27, "over_the_lowest_form_eV": {"r²SCAN": 0.0}}, {"form": "B", "F": {"height_A": 0.25, "neighbours_A": {"Ru": [2.17, 2.18, 2.2, 2.48]}, "next_atom_beyond_those_A": 2.97, "Voronoi_volume_A3": 15.5, "from_the_nearest_Ru_site_A": 1.14, "Bader_charge_e": -0.72}, "emptiest_Ru_site_before_it_was_emptied": {"height_A": 0.56, "neighbours_A": {"Ru": [2.56, 2.59, 2.61, 2.62, 2.65, 2.65, 2.65, 2.66, 2.66, 2.66, 2.66]}, "next_atom_beyond_those_A": 3.6, "Voronoi_volume_A3": 13.4}, "nearest_atom_to_that_site_now_A": 1.88, "F_to_that_A": 1.88, "over_the_lowest_form_eV": {"r²SCAN": 0.45}}, {"form": "C", "F": {"height_A": 0.16, "neighbours_A": {"Ru": [2.16, 2.21, 2.34]}, "next_atom_beyond_those_A": 2.93, "Voronoi_volume_A3": 17.1, "from_the_nearest_Ru_site_A": 1.12, "Bader_charge_e": -0.72}, "emptiest_Ru_site_before_it_was_emptied": {"height_A": 1.77, "neighbours_A": {"Ru": [2.38, 2.56, 2.58, 2.58, 2.59, 2.6, 2.66, 2.66, 2.75, 2.75, 2.88]}, "next_atom_beyond_those_A": 3.57, "Voronoi_volume_A3": 13.3}, "nearest_atom_to_that_site_now_A": 1.82, "F_to_that_A": 1.82, "over_the_lowest_form_eV": {"r²SCAN": 1.22}}, {"form": "D", "F": {"height_A": 0.01, "neighbours_A": {"Ru": [2.2, 2.25, 2.32, 2.33, 2.51]}, "next_atom_beyond_those_A": 2.97, "Voronoi_volume_A3": 14.1, "from_the_nearest_Ru_site_A": 1.29, "Bader_charge_e": -0.73}, "emptiest_Ru_site_before_it_was_emptied": {"height_A": 0.61, "neighbours_A": {"Ru": [2.38, 2.41, 2.55, 2.62, 2.62, 2.65, 2.65, 2.69, 2.91, 3.07, 3.07]}, "next_atom_beyond_those_A": 3.51, "Voronoi_volume_A3": 14.0}, "nearest_atom_to_that_site_now_A": 1.63, "F_to_that_A": 1.63, "host_atoms_well_off_their_sites": 2, "over_the_lowest_form_eV": {"r²SCAN": 1.33}}, {"form": "E", "F": {"height_A": 2.05, "neighbours_A": {"Ru": [2.11, 2.2, 2.28, 2.3]}, "next_atom_beyond_those_A": 2.77, "Voronoi_volume_A3": 13.5, "from_the_nearest_Ru_site_A": 0.89, "Bader_charge_e": -0.72}, "emptiest_Ru_site_before_it_was_emptied": {"height_A": 0.61, "neighbours_A": {"Ru": [2.38, 2.41, 2.55, 2.62, 2.62, 2.65, 2.65, 2.69, 2.91, 3.07, 3.07]}, "next_atom_beyond_those_A": 3.51, "Voronoi_volume_A3": 14.0}, "nearest_atom_to_that_site_now_A": 1.49, "F_to_that_A": 4.49, "host_atoms_well_off_their_sites": 3, "over_the_lowest_form_eV": {"r²SCAN": 1.8}}], "lowest_form_over_the_lowest_state_of_F_here_eV": {"r²SCAN": 0.46, "PBEsol": 0.6, "RPBE": 0.52}, "main_hops": [{"hop": 1, "between_forms": ["B", "A"], "atoms_that_move_A": [["Ru", 2.42], ["F", 1.14]], "F_at_the_top": {"height_A": 0.3, "neighbours_A": {"Ru": [2.1, 2.17, 2.34, 2.35]}, "next_atom_beyond_those_A": 2.81, "Voronoi_volume_A3": 14.2, "Bader_charge_e": -0.72}, "top_over_its_two_ends_eV": {"r²SCAN": [0.9, 1.35]}, "top_over_the_lowest_form_eV": {"r²SCAN": 1.35}}, {"hop": 2, "between_forms": ["C", "B"], "atoms_that_move_A": [["Ru", 2.59]], "Ru_at_the_top": {"height_A": 1.07, "neighbours_A": {"F": [2.18], "Ru": [2.4, 2.47, 2.49]}, "next_atom_beyond_those_A": 2.92, "Voronoi_volume_A3": 16.2, "Bader_charge_e": 0.23}, "top_over_its_two_ends_eV": {"r²SCAN": [0.99, 1.75]}, "top_over_the_lowest_form_eV": {"r²SCAN": 2.21}}, {"hop": 3, "between_forms": ["E", "D"], "atoms_that_move_A": [["F", 2.57], ["Ru", 1.48], ["Ru", 1.24]], "F_at_the_top": {"height_A": 0.73, "neighbours_A": {"Ru": [2.04, 2.08, 2.17, 2.22, 2.38]}, "next_atom_beyond_those_A": 2.93, "Voronoi_volume_A3": 12.2, "Bader_charge_e": -0.73}, "top_over_its_two_ends_eV": {"r²SCAN": [1.31, 1.78]}, "top_over_the_lowest_form_eV": {"r²SCAN": 3.11}}], "lowest_route_along_[0001]": {"hops_in_a_repeat": 6, "repeat_A": {"[0001]": 4.26, "[4-510]": 0.0}, "highest_hop": 2, "migration_barrier_eV": {"r²SCAN": 2.21, "PBEsol": 2.25, "RPBE": 1.96}}, "lowest_route_along_[4-510]": {"hops_in_a_repeat": 10, "repeat_A": {"[0001]": 0.0, "[4-510]": 7.15}, "highest_hop": 3, "migration_barrier_eV": {"r²SCAN": 3.11, "PBEsol": 3.3, "RPBE": 2.97}}}, {"defect": "F as an interstitial", "searched": {"PET-MAD": {"starts": 94, "forms": 35, "paths": 308}, "r²SCAN": {"forms": 8, "paths": 6, "further_tops_looked_at": 61}}, "forms": [{"form": "A", "F": {"height_A": 1.53, "neighbours_A": {"Ru": [2.0, 2.02, 2.13]}, "next_atom_beyond_those_A": 2.61, "Voronoi_volume_A3": 12.6, "Bader_charge_e": -0.7}, "host_atoms_well_off_their_sites": 2, "over_the_lowest_form_eV": {"r²SCAN": 0.0}}, {"form": "B", "F": {"height_A": 0.38, "neighbours_A": {"Ru": [2.01, 2.12, 2.16]}, "next_atom_beyond_those_A": 2.47, "Voronoi_volume_A3": 12.9, "Bader_charge_e": -0.72}, "over_the_lowest_form_eV": {"r²SCAN": 0.06}}, {"form": "C", "F": {"height_A": 1.55, "neighbours_A": {"Ru": [2.0, 2.03, 2.15]}, "next_atom_beyond_those_A": 2.59, "Voronoi_volume_A3": 12.7, "Bader_charge_e": -0.7}, "host_atoms_well_off_their_sites": 1, "over_the_lowest_form_eV": {"r²SCAN": 0.07}}, {"form": "D", "F": {"height_A": 1.25, "neighbours_A": {"Ru": [2.18, 2.19, 2.26, 2.36, 2.41, 2.47]}, "next_atom_beyond_those_A": 2.85, "Voronoi_volume_A3": 11.9, "Bader_charge_e": -0.73}, "host_atoms_well_off_their_sites": 1, "over_the_lowest_form_eV": {"r²SCAN": 1.93}}, {"form": "E", "F": {"height_A": 0.57, "neighbours_A": {"Ru": [1.99, 2.15, 2.17, 2.18]}, "next_atom_beyond_those_A": 2.53, "Voronoi_volume_A3": 11.6, "Bader_charge_e": -0.72}, "host_atoms_well_off_their_sites": 1, "over_the_lowest_form_eV": {"r²SCAN": 2.23}}, {"form": "F", "F": {"height_A": 0.26, "neighbours_A": {"Ru": [2.0, 2.13, 2.17, 2.18, 2.41]}, "next_atom_beyond_those_A": 2.7, "Voronoi_volume_A3": 10.9, "Bader_charge_e": -0.73}, "over_the_lowest_form_eV": {"r²SCAN": 2.42}}], "lowest_form_over_the_lowest_state_of_F_here_eV": {"r²SCAN": 0.07, "PBEsol": 0.08, "RPBE": 0.13}, "main_hops": [{"hop": 1, "between_forms": ["B", "B"], "atoms_that_move_A": [["F", 0.83]], "F_at_the_top": {"height_A": 0.1, "neighbours_A": {"Ru": [1.99, 2.03, 2.1]}, "next_atom_beyond_those_A": 2.57, "Voronoi_volume_A3": 12.4, "Bader_charge_e": -0.71, "moment_muB": 0.01}, "top_over_its_two_ends_eV": {"r²SCAN": [0.36, 0.36]}, "top_over_the_lowest_form_eV": {"r²SCAN": 0.42}}, {"hop": 2, "between_forms": ["B", "B"], "atoms_that_move_A": [["F", 3.43]], "F_at_the_top": {"height_A": 0.53, "neighbours_A": {"Ru": [2.02, 2.06, 2.1]}, "next_atom_beyond_those_A": 2.6, "Voronoi_volume_A3": 11.9, "Bader_charge_e": -0.73}, "top_over_its_two_ends_eV": {"r²SCAN": [0.62, 0.62]}, "top_over_the_lowest_form_eV": {"r²SCAN": 0.68}}, {"hop": 3, "between_forms": ["F", "E"], "atoms_that_move_A": [["F", 0.89]], "F_at_the_top": {"height_A": 0.26, "neighbours_A": {"Ru": [2.0, 2.13, 2.17, 2.18, 2.41]}, "next_atom_beyond_those_A": 2.7, "Voronoi_volume_A3": 10.9, "Bader_charge_e": -0.73}, "top": "Its higher end, as no barrier was found between the two.", "top_over_its_two_ends_eV": {"r²SCAN": [0.0, 0.19]}, "top_over_the_lowest_form_eV": {"r²SCAN": 2.42}}, {"hop": 4, "between_forms": ["B", "D"], "atoms_that_move_A": [["F", 2.84], ["Ru", 1.49]], "F_at_the_top": {"height_A": 2.22, "neighbours_A": {"Ru": [2.01, 2.02, 2.03, 2.24, 2.48, 2.52]}, "next_atom_beyond_those_A": 2.99, "Voronoi_volume_A3": 10.6, "Bader_charge_e": -0.73}, "top_over_its_two_ends_eV": {"r²SCAN": [2.42, 0.54]}, "top_over_the_lowest_form_eV": {"r²SCAN": 2.48}}, {"hop": 5, "between_forms": ["F", "D"], "atoms_that_move_A": [["F", 2.08], ["Ru", 1.21]], "F_at_the_top": {"height_A": 0.62, "neighbours_A": {"Ru": [2.03, 2.04, 2.12, 2.16, 2.44, 2.46]}, "next_atom_beyond_those_A": 2.9, "Voronoi_volume_A3": 10.6, "Bader_charge_e": -0.74}, "top_over_its_two_ends_eV": {"r²SCAN": [0.38, 0.87]}, "top_over_the_lowest_form_eV": {"r²SCAN": 2.8}}], "lowest_route_along_[0001]": {"hops_in_a_repeat": 2, "repeat_A": {"[0001]": 4.26, "[4-510]": 0.0}, "highest_hop": 2, "migration_barrier_eV": {"r²SCAN": 0.68, "PBEsol": 0.71, "RPBE": 0.63}}, "lowest_route_along_[4-510]": {"hops_in_a_repeat": 4, "repeat_A": {"[0001]": 0.0, "[4-510]": 7.15}, "highest_hop": 5, "migration_barrier_eV": {"r²SCAN": 2.8, "PBEsol": 2.98, "RPBE": 2.69}}}], "result": {"in the perfect crystal": {"carried_in_r²SCAN_by": "F as an interstitial", "activation_energy_eV": {"r²SCAN": 1.94, "PBEsol": 1.92, "RPBE": 1.95}}, "along [0001]": {"carried_in_r²SCAN_by": "F as an interstitial", "activation_energy_eV": {"r²SCAN": 0.75, "PBEsol": 0.79, "RPBE": 0.76}}, "along [4-510]": {"carried_in_r²SCAN_by": "F as an interstitial", "activation_energy_eV": {"r²SCAN": 2.87, "PBEsol": 3.06, "RPBE": 2.82}}, "segregation_energy_eV_negative_if_bound": {"r²SCAN": -2.14, "PBEsol": -2.23, "RPBE": -2.0}, "easiest_top_over_the_lowest_state_in_the_perfect_crystal_eV": {"r²SCAN": -1.39, "PBEsol": -1.44, "RPBE": -1.24}, "easiest_direction_less_the_perfect_crystal_eV": {"r²SCAN": -1.19, "PBEsol": -1.13, "RPBE": -1.19}, "agreement": "The methods agree on the sign. In r²SCAN, PBEsol and RPBE the activation energy is lower along the boundary. They span 0.06 eV, or 5% of the largest.", "with_the_segregation_energy_counted": {"about": "That difference plus the segregation energy is the change in the activation energy of the flux of F, while it's dilute and in equilibrium with the perfect crystal. A strongly bound one soon fills its sites, and then gains less.", "easiest_direction_less_the_perfect_crystal_eV": {"r²SCAN": -3.33, "PBEsol": -3.36, "RPBE": -3.19}, "agreement": "The methods agree on the sign. In r²SCAN, PBEsol and RPBE that flux has a lower activation energy along the boundary. They span 0.17 eV, or 5% of the largest."}, "log10_rates": {"about": "The common logarithm of (kT/h) exp(−E/kT), per second, with that activation energy as E. The prefactor is assumed, and entropies and correlation are left out, so it may be off by a few powers of ten.", "at_100_C": {"easiest direction": {"r²SCAN": 2.8, "PBEsol": 2.2, "RPBE": 2.6, "spread": 0.6}, "perfect crystal": {"r²SCAN": -13.3, "PBEsol": -13.0, "RPBE": -13.4, "spread": 0.4}}, "at_400_C": {"easiest direction": {"r²SCAN": 7.5, "PBEsol": 7.2, "RPBE": 7.5, "spread": 0.3}, "perfect crystal": {"r²SCAN": -1.4, "PBEsol": -1.2, "RPBE": -1.5, "spread": 0.3}}}}, "structures": {"of": "F as an interstitial, at the boundary, relaxed in r²SCAN", "cell_A": [[4.2623, 7.1544, 0.0], [-4.2623, 7.1544, 0.0], [0.0, 0.0, 24.4834]], "boundary_at_z_A": 12.24, "symbols": "Ru Ru Ru Ru Ru Ru Ru Ru Ru Ru Ru Ru Ru Ru Ru Ru Ru Ru Ru Ru Ru Ru Ru Ru Ru Ru Ru Ru Ru Ru Ru Ru Ru Ru Ru Ru Ru Ru Ru Ru Ru Ru Ru Ru Ru Ru Ru Ru Ru Ru Ru Ru Ru Ru Ru Ru Ru Ru Ru Ru Ru Ru Ru Ru Ru Ru Ru Ru Ru Ru Ru Ru Ru Ru Ru Ru Ru Ru Ru Ru Ru Ru Ru Ru Ru Ru Ru Ru Ru Ru Ru Ru Ru Ru Ru Ru Ru Ru Ru Ru Ru Ru Ru Ru Ru Ru Ru Ru F", "lowest_form_A": [[1.07, 2.71, 0.56], [3.2, 4.31, 0.59], [1.07, 0.13, 0.99], [3.2, 1.68, 1.77], [1.07, 2.33, 22.51], [3.2, 6.45, 23.43], [1.07, 4.99, 23.68], [3.2, 1.66, 23.88], [1.07, 9.87, 0.56], [3.2, 11.46, 0.59], [1.07, 7.28, 0.99], [3.2, 8.84, 1.77], [1.07, 9.48, 22.51], [3.2, 13.6, 23.43], [1.07, 12.14, 23.68], [3.2, 8.81, 23.88], [1.07, 4.82, 2.06], [3.21, 6.3, 2.33], [1.08, 2.25, 3.11], [3.21, 3.8, 3.28], [1.08, 6.86, 3.82], [3.22, 1.22, 4.27], [1.09, 4.31, 4.75], [3.22, 5.85, 5.02], [1.09, 1.76, 5.7], [3.22, 3.29, 5.96], [1.1, 6.37, 6.49], [3.23, 0.74, 6.87], [1.1, 3.82, 7.42], [3.23, 5.35, 7.67], [1.1, 1.26, 8.34], [3.23, 2.79, 8.62], [1.1, 5.89, 9.11], [3.24, 0.25, 9.54], [1.11, 3.31, 10.1], [3.24, 4.87, 10.28], [1.14, 0.81, 10.99], [3.24, 2.3, 11.34], [1.08, 5.4, 11.63], [3.22, 4.41, 12.84], [1.06, 2.83, 12.83], [3.41, 6.88, 12.04], [0.98, 5.43, 14.04], [3.14, 2.27, 14.32], [1.04, 0.74, 14.56], [3.17, 4.85, 15.41], [1.04, 3.34, 15.58], [3.15, 0.26, 16.18], [1.04, 5.92, 16.56], [3.16, 2.84, 17.04], [1.04, 1.31, 17.31], [3.17, 5.41, 18.02], [1.04, 3.87, 18.26], [3.17, 0.79, 18.77], [1.04, 6.43, 19.19], [3.18, 3.35, 19.71], [1.04, 1.82, 19.93], [3.18, 5.9, 20.66], [1.05, 4.38, 20.93], [3.18, 1.31, 21.36], [1.05, 6.95, 21.81], [3.19, 3.9, 22.41], [1.07, 11.98, 2.06], [3.21, 13.46, 2.33], [1.08, 9.4, 3.11], [3.21, 10.95, 3.28], [1.08, 14.01, 3.81], [3.22, 8.38, 4.27], [1.08, 11.47, 4.75], [3.22, 13.01, 5.02], [1.09, 8.91, 5.71], [3.22, 10.44, 5.96], [1.09, 13.52, 6.49], [3.23, 7.89, 6.85], [1.1, 10.97, 7.42], [3.23, 12.5, 7.66], [1.1, 8.41, 8.35], [3.23, 9.94, 8.62], [1.12, 13.04, 9.11], [3.24, 7.42, 9.5], [1.1, 10.45, 10.09], [3.24, 12.0, 10.26], [1.09, 7.95, 11.01], [3.22, 9.43, 11.33], [1.15, 12.52, 11.61], [3.2, 11.56, 12.84], [1.08, 9.96, 12.84], [3.28, 14.13, 12.42], [1.04, 12.7, 14.01], [3.19, 9.5, 14.38], [0.9, 8.01, 14.7], [3.15, 12.01, 15.42], [1.03, 10.5, 15.56], [3.18, 7.44, 16.21], [1.02, 13.06, 16.57], [3.17, 9.99, 17.04], [1.03, 8.46, 17.32], [3.17, 12.56, 18.02], [1.04, 11.03, 18.26], [3.17, 7.95, 18.78], [1.04, 13.58, 19.19], [3.18, 10.5, 19.72], [1.05, 8.97, 19.94], [3.18, 13.06, 20.66], [1.05, 11.53, 20.93], [3.19, 8.46, 21.37], [1.05, 14.11, 21.81], [3.19, 11.05, 22.41], [2.39, 7.0, 13.77]], "top_of_the_easiest_route_A": [[1.07, 2.71, 0.56], [3.2, 4.31, 0.59], [1.07, 0.13, 0.99], [3.2, 1.68, 1.77], [1.07, 2.33, 22.51], [3.2, 6.45, 23.43], [1.07, 4.99, 23.68], [3.2, 1.66, 23.88], [1.07, 9.87, 0.56], [3.2, 11.46, 0.59], [1.07, 7.28, 0.99], [3.2, 8.84, 1.77], [1.07, 9.48, 22.51], [3.2, 13.6, 23.43], [1.07, 12.14, 23.68], [3.2, 8.81, 23.88], [1.07, 4.81, 2.05], [3.2, 6.3, 2.32], [1.07, 2.23, 3.11], [3.2, 3.78, 3.28], [1.07, 6.84, 3.81], [3.2, 1.2, 4.26], [1.07, 4.29, 4.75], [3.2, 5.83, 5.01], [1.07, 1.72, 5.68], [3.2, 3.25, 5.95], [1.06, 6.34, 6.49], [3.2, 0.71, 6.87], [1.06, 3.78, 7.41], [3.2, 5.31, 7.64], [1.07, 1.23, 8.32], [3.2, 2.76, 8.64], [1.07, 5.82, 9.08], [3.22, 0.18, 9.47], [1.06, 3.28, 10.09], [3.19, 4.8, 10.24], [1.06, 0.57, 10.79], [3.21, 2.25, 11.33], [1.06, 5.49, 11.62], [3.23, 4.47, 12.81], [1.07, 3.06, 12.84], [3.06, 6.99, 13.38], [1.07, 5.43, 14.04], [3.2, 2.38, 14.36], [1.07, 0.78, 14.83], [3.2, 4.93, 15.39], [1.07, 3.4, 15.62], [3.22, 0.32, 16.16], [1.07, 5.95, 16.55], [3.2, 2.87, 17.05], [1.07, 1.33, 17.33], [3.2, 5.44, 18.01], [1.07, 3.9, 18.26], [3.2, 0.82, 18.8], [1.07, 6.45, 19.19], [3.2, 3.38, 19.72], [1.07, 1.85, 19.96], [3.2, 5.92, 20.66], [1.07, 4.39, 20.94], [3.2, 1.32, 21.37], [1.07, 6.96, 21.81], [3.2, 3.9, 22.41], [1.07, 11.97, 2.05], [3.2, 13.45, 2.32], [1.07, 9.39, 3.11], [3.2, 10.94, 3.28], [1.07, 14.0, 3.81], [3.19, 8.35, 4.26], [1.07, 11.44, 4.75], [3.2, 12.98, 5.01], [1.07, 8.87, 5.71], [3.2, 10.41, 5.95], [1.06, 13.49, 6.48], [3.19, 7.86, 6.87], [1.06, 10.92, 7.4], [3.2, 12.46, 7.64], [1.07, 8.39, 8.36], [3.19, 9.92, 8.64], [1.07, 12.99, 9.05], [3.17, 7.34, 9.47], [1.07, 10.41, 10.11], [3.2, 11.96, 10.24], [1.07, 7.88, 11.15], [3.18, 9.4, 11.33], [1.06, 12.61, 11.6], [3.16, 11.63, 12.81], [1.07, 10.0, 12.84], [3.34, 14.14, 13.38], [1.07, 12.61, 14.02], [3.2, 9.54, 14.36], [1.07, 8.04, 14.68], [3.19, 12.09, 15.39], [1.07, 10.54, 15.59], [3.18, 7.48, 16.16], [1.07, 13.13, 16.57], [3.19, 10.02, 17.05], [1.07, 8.49, 17.32], [3.2, 12.59, 18.01], [1.07, 11.05, 18.26], [3.2, 7.97, 18.8], [1.07, 13.6, 19.19], [3.2, 10.53, 19.72], [1.07, 9.0, 19.94], [3.2, 13.07, 20.66], [1.07, 11.55, 20.94], [3.2, 8.47, 21.37], [1.07, 14.12, 21.82], [3.2, 11.06, 22.41], [-3.2, 8.11, 12.78]]}, "run_times": ["search for forms and paths on the learned potential PET-MAD, 31 runs (95 to 109 atoms): 1 to 1,142 s each on 8 vCPUs (AMD EPYC, AMD EPYC 9755, Intel Xeon).", "search for forms and paths on the learned potential PET-MAD, 3 runs (107 to 109 atoms): 29 to 4,581 s each on 16 vCPUs (AMD EPYC, AMD EPYC 9755).", "force constants on the learned potential PET-MAD, from which DFT's optimiser starts, 21 runs (107 to 109 atoms): 30 to 150 s each on 8 vCPUs (AMD EPYC, AMD EPYC 9755, Intel Xeon).", "r²SCAN relaxations of forms, paths and saddles in the DFT code, 32 runs (107 to 109 atoms): 11 to 227 s each on one H100.", "r²SCAN single point, with a search for lower electronic states, in the DFT code, 25 runs (96 to 109 atoms): 33 to 83 s each on one H100.", "PBEsol stresses of the perfect crystal, for its lattice, in the DFT code (2 atoms): 13 s on 16 vCPUs (AMD EPYC).", "PBEsol single point, with a search for lower electronic states, in the DFT code, 9 runs (107 to 109 atoms): 22 to 29 s each on one H100.", "RPBE stresses of the perfect crystal, for its lattice, in the DFT code (2 atoms): 13 s on 16 vCPUs (AMD EPYC).", "RPBE single point, with a search for lower electronic states, in the DFT code, 9 runs (107 to 109 atoms): 23 to 31 s each on one H100.", "r²SCAN relaxations of forms, paths and saddles in the DFT code, 8 runs (96 to 97 atoms): 221 to 1,678 s each on 8 vCPUs (AMD EPYC 9755, Intel Xeon).", "PBEsol single point, with a search for lower electronic states, in the DFT code, 4 runs (96 to 97 atoms): 311 to 858 s each on 8 vCPUs (AMD EPYC, AMD EPYC 9755).", "RPBE single point, with a search for lower electronic states, in the DFT code, 4 runs (96 to 97 atoms): 413 to 688 s each on 8 vCPUs (AMD EPYC, AMD EPYC 9755)."]}